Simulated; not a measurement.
{"material": "amorphous Ge₂₂As₁₉Si₁₅Se₄₄", "family": "chalcogenide glasses", "design": {"Ge": 22, "As": 19, "Sb": 0, "Si": 15, "Ga": 0, "chalcogens": {"Se": 100}}, "nominal_atomic_percent": {"Ge": 22, "As": 19, "Si": 15, "Se": 44.0}, "method": "One small cell of this glass, which a learned potential quenched from the melt. r²SCAN-D3 in the DFT code relaxed the atoms without spin, in a cell whose volume the potential had set, and HSE06 was run on the result. A gap lies between a cell's highest filled and lowest empty levels at Γ. The gap without tail states leaves about four orbitals per hundred atoms out of each band. The formation energy is from the elements' crystals, with no correction. The quench is many orders of magnitude faster than any real melt's, and the glass has no hydrogen or pores, so a deposited film may be denser or lighter. This composition may crystallise or unmix when it is really melted. In tests r²SCAN-D3 lowered the potential's resting cells by 20 to 75 meV/atom, so the potential's structures are approximate.", "check_against_measurements": "None of these values has been checked against measurements.", "atoms_in_the_cell": {"As": 16, "Ge": 18, "Se": 36, "Si": 12}, "shows_crystalline_order": false, "formation_energy_ev_per_atom": -0.133, "r2scan_gap_ev": 1.129, "r2scan_gap_without_tail_states_ev": 1.627, "hse06_gap_ev": 1.536, "hse06_gap_without_tail_states_ev": 2.054, "relaxation": {"converged": true, "steps": 24, "energy_change_ev": -3.137, "largest_force_left_ev_per_angstrom": 0.064}, "structure_from_the_learned_potential": {"cubic_cell_side_angstrom": 13.213, "positions_angstrom": {"As": [[7.697, 8.259, 3.301], [1.746, 13.078, 7.621], [5.035, 6.321, 2.466], [5.633, 4.294, 5.208], [12.412, 7.912, 8.624], [3.851, 6.025, 9.174], [6.167, 5.172, 8.909], [2.07, 8.544, 6.715], [3.541, 5.553, 5.607], [3.519, 4.154, 13.199], [7.165, 11.741, 11.294], [6.206, 3.802, 10.954], [2.883, 4.275, 7.651], [1.349, 9.058, 9.05], [11.717, 1.693, 9.46], [10.624, 3.214, 11.083]], "Ge": [[13.083, 3.147, 5.344], [3.093, 11.404, 0.305], [10.658, 8.912, 10.305], [5.889, 1.223, 8.462], [4.638, 11.92, 11.48], [0.418, 11.301, 8.713], [8.154, 0.653, 12.082], [1.301, 0.487, 2.474], [6.499, 9.71, 5.091], [5.181, 3.399, 7.48], [2.986, 1.705, 13.119], [8.324, 2.517, 10.452], [0.751, 7.429, 2.503], [13.021, 10.297, 3.295], [6.794, 9.818, 1.584], [4.402, 9.415, 1.009], [0.942, 4.48, 0.26], [10.909, 3.264, 3.798]], "Se": [[10.287, 0.254, 13.107], [3.403, 8.107, 2.794], [10.997, 7.193, 2.046], [0.634, 11.603, 1.281], [7.018, 5.531, 12.425], [4.407, 2.795, 3.702], [10.493, 10.87, 2.307], [11.232, 2.508, 7.087], [10.541, 3.684, 1.439], [11.024, 8.637, 5.376], [0.686, 2.686, 9.803], [7.962, 9.978, 12.693], [3.793, 1.035, 10.84], [12.643, 12.075, 5.008], [6.248, 8.076, 6.987], [11.249, 11.263, 8.293], [13.122, 5.877, 9.728], [3.241, 10.438, 5.823], [4.138, 10.516, 9.542], [0.641, 1.699, 0.335], [1.279, 4.795, 2.79], [11.795, 9.867, 12.266], [12.734, 5.515, 5.909], [10.183, 6.694, 11.827], [5.549, 12.773, 6.761], [8.827, 11.53, 5.786], [7.24, 1.875, 0.716], [3.821, 0.179, 1.597], [6.855, 12.01, 2.616], [9.463, 1.077, 3.646], [0.794, 7.294, 13.185], [4.305, 8.043, 12.232], [9.6, 5.817, 8.324], [0.576, 12.247, 10.939], [8.264, 1.674, 8.248], [9.295, 4.659, 4.943]], "Si": [[1.728, 0.664, 9.846], [8.911, 12.011, 3.549], [10.754, 4.74, 6.675], [11.781, 7.796, 13.13], [4.112, 7.288, 7.149], [3.546, 4.444, 2.343], [4.986, 6.147, 0.072], [9.981, 8.865, 3.315], [9.401, 1.72, 1.422], [11.036, 10.857, 6.044], [3.729, 11.761, 7.654], [10.955, 5.316, 10.09]]}}, "structure_relaxed_by_dft": {"cubic_cell_side_angstrom": 13.213, "positions_angstrom": {"As": [[7.305, 8.366, 3.264], [1.929, 13.078, 7.652], [4.853, 6.317, 2.368], [5.668, 4.392, 5.055], [12.515, 7.957, 8.597], [3.88, 5.955, 9.15], [6.234, 5.203, 8.804], [2.165, 8.57, 6.634], [3.494, 5.474, 5.521], [3.527, 4.074, 13.007], [6.984, 11.821, 11.272], [6.321, 3.909, 10.9], [3.004, 4.155, 7.589], [1.525, 9.022, 9.015], [12.028, 1.781, 9.472], [10.846, 3.21, 11.077]], "Ge": [[0.999, 3.454, 6.046], [2.777, 11.897, 1.265], [10.472, 8.844, 10.004], [6.117, 1.189, 8.464], [4.437, 11.534, 11.464], [0.601, 11.239, 8.655], [7.983, 0.765, 12.013], [0.433, 0.6, 2.494], [6.251, 9.87, 5.336], [5.408, 3.327, 7.338], [3.483, 1.085, 0.411], [8.476, 2.636, 10.387], [0.502, 7.159, 2.556], [12.768, 10.157, 3.117], [6.52, 10.031, 1.644], [4.022, 9.628, 1.228], [0.927, 4.18, 0.04], [11.402, 3.033, 3.823]], "Se": [[10.096, 0.177, 13.06], [3.223, 8.017, 2.923], [10.693, 7.278, 1.95], [0.337, 11.551, 1.18], [6.732, 5.881, 12.277], [4.476, 2.784, 3.62], [10.237, 10.873, 2.266], [11.881, 2.522, 7.091], [10.911, 3.512, 1.413], [10.746, 8.552, 5.311], [0.993, 2.603, 10.054], [7.686, 10.101, 12.764], [3.907, 0.772, 11.021], [12.85, 11.719, 5.028], [6.202, 7.922, 6.841], [11.381, 11.144, 8.232], [0.084, 5.94, 9.747], [3.469, 10.397, 5.677], [4.565, 10.506, 9.17], [1.072, 1.587, 0.227], [1.225, 4.571, 2.6], [11.358, 9.923, 12.114], [13.09, 5.637, 5.915], [10.105, 6.702, 11.64], [5.527, 13.098, 6.424], [8.93, 11.704, 5.79], [7.318, 2.293, 0.579], [2.649, 13.081, 3.385], [6.738, 12.24, 2.678], [9.311, 1.244, 3.532], [0.543, 7.395, 0.07], [3.849, 8.289, 12.442], [9.86, 5.705, 8.25], [0.576, 12.105, 10.901], [8.474, 1.937, 8.114], [9.707, 4.56, 4.89]], "Si": [[1.895, 0.491, 9.961], [8.833, 12.205, 3.559], [11.131, 4.7, 6.621], [11.569, 7.922, 13.062], [4.076, 7.181, 7.089], [3.516, 4.346, 2.173], [4.618, 6.21, 13.173], [9.588, 8.871, 3.277], [9.425, 1.817, 1.254], [11.051, 10.743, 5.982], [3.963, 11.832, 7.458], [11.169, 5.318, 10.102]]}}, "run_times": ["a learned potential's quench at 0.5 K/ps in LAMMPS, 4 melts to a run, 4 runs (400 atoms): 6,859 to 6,954 s each on 4 vCPUs (AMD EPYC).", "a learned potential's quench of 6 small cells in LAMMPS (82 atoms): 356 s on 4 vCPUs (AMD EPYC).", "r²SCAN-D3 relaxation, 6 runs (77 to 82 atoms): 89 to 296 s each on 16 vCPUs (AMD EPYC, Intel Xeon).", "r²SCAN-D3 single point, 6 runs (77 to 82 atoms): 9 to 18 s each on 16 vCPUs (AMD EPYC, Intel Xeon).", "HSE06 single point, 6 runs (77 to 82 atoms): 23 to 42 s each on 16 vCPUs (AMD EPYC, Intel Xeon)."]}